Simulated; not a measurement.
{"formula": "Mg3Rh2In7", "space_group": "C2/c", "property": "plasma frequency and Fermi velocity", "method": {"name": "r²SCAN", "program": "The DFT code and BoltzTraP2 26.3.1", "known_error": "In our tests on 28 metals, its plasma frequencies missed the measured ones by 13% in the median and were mostly too high, most of all in the magnets Fe and FeSn, at 1.7 and 2.6 times the measured."}, "notes": ["BoltzTraP2 interpolated the bands from 6346 irreducible k-points. The sums over the Fermi surface are at 300 K, without spin–orbit coupling. The plasma frequency is Drude's, unscreened. All electrons are taken to have one mean free path λ, which isn't calculated. Correlations that make electrons heavier are left out."], "values": {"plasma_frequency_eV": 3.25, "rms_fermi_velocity_1e5_m_per_s": 5.43, "resistivity_times_mean_free_path_1e-16_ohm_m2": 26.9, "lowest_plasma_frequency_eV": 2.79, "highest_plasma_frequency_eV": 3.61, "resistivity_times_mean_free_path_along_best_axis_1e-16_ohm_m2": 23.0, "resistivity_times_mean_free_path_along_worst_axis_1e-16_ohm_m2": 35.3}, "structure": {"cell": {"a": 9.98, "b": 10.229, "c": 10.391, "beta": 91.63}, "sites": [["Mg", "4e", 0, 0.1817, 0.25], ["Mg", "8f", 0.2094, 0.4486, 0.3014], ["Rh", "8f", 0.2489, 0.2737, 0.8466], ["In", "4e", 0, 0.7728, 0.25], ["In", "8f", 0.0675, 0.3758, 0.0214], ["In", "8f", 0.1191, 0.0722, 0.9795], ["In", "8f", 0.2283, 0.3397, 0.5994]], "relaxed_in": "r²SCAN", "starting_structure": "a guess, made by putting other elements into another crystal's structure, and relaxing or resizing it with learned potentials"}, "ground_state": {"method": "r²SCAN", "program": "dft", "energy_above_hull_meV_per_atom": 0, "magnetic_order": "none"}, "notes_on_the_results": {"notes": ["The plasma frequency is 3.61 eV at 2° from the normal to the bc plane, 3.30 along b and 2.79 at 2° from c, with a root mean square of 3.25. On their own k-mesh, these sums have 0.30 states per eV and atom at the Fermi level.", "The resistivity times λ is 23.0 × 10⁻¹⁶ Ω m² at 4° from the normal to the bc plane, 25.3 along b and 35.3 at 4° from c, with a harmonic mean of 26.9."]}, "run_times": {"this_property": ["r²SCAN single point with band energies, 19 runs (24 atoms, 96 k-points): from 20 s (bands at 48 k-points) to 3.0 min (bands at 907 k-points) on 16 vCPUs, summing to 34 min.", "BoltzTraP2, band interpolation and Boltzmann transport, 5 runs (24 atoms): from 3 s (9 bands, 48 irreducible k-points) to 29 s (9 bands, 2,289 irreducible k-points) on 4 vCPUs (AMD EPYC), summing to 46 s.", "BoltzTraP2, band interpolation and Boltzmann transport (24 atoms, 9 bands, 6,346 irreducible k-points): 1.7 min on 32 vCPUs (Intel Xeon).", "Together these used 10 vCPU-hours."]}}